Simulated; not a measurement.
{"series": "Selective deposition: Ru(EtCp)₂ [bis(ethylcyclopentadienyl)ruthenium] on a layer of MeSO₃H [methanesulfonic acid] on each surface", "what_changes": "the surface", "about": "These values are gathered from the members' own records, and the series may have further members that aren't given here. A pair of members is compared in the methods that have both. The methods disagree on it if two put it in opposite orders, each by more than any stated margin, and it's otherwise too close to tell if one is within that margin. Signs are counted likewise. A percentage is null where the mean size is within the margin. Agreement between methods doesn't show that they're right.", "quantities": [{"quantity": "the whole precursor's adsorption energy on the full layer, in eV", "methods_and_checks": ["Plane-wave PAW DFT on slabs in the DFT code. Learned potentials proposed the structures, r²SCAN+rVV10 converged them, and any other method is a single point on those. Energies have no zero-point terms. Each member has the fastest of its searched reactions, by transition-state theory at 250 °C and 10 Pa, so the sort can change along the series. A product can fall back until its by-product leaves, or until a further step uses it up, which is assumed to take a second. An H atom that splits off an arriving molecule on a metal is assumed not to return. The layer is one packing in a small periodic cell, on an ideal slab, and a missing molecule repeats in every cell. A real layer has a range of gaps, and boundaries and dirt, and can spread aside to make room. A co-reactant can also change it, as by hydrolysing a silane's remaining ligands. So these numbers don't say whether a real film grows. No barrier in a layer has been checked against a measurement. Forty cases on layers were searched again, from another seed and with twice the effort. In r²SCAN+rVV10, 76 bound states moved by 0.06 eV on average (5% of the binding), and three were lower by 0.2 to 0.9 eV. 126 reactions' tops moved by 0.15 eV (13% of their mean distance from the gas's level): 12 were lower by 0.2 to 1.3 eV, and 14 higher by 0.2 to 1.0. So the fastest rate at 250 °C moved over a hundredfold on 17 of 75 faces. Both searches share their potentials and their rules for sites, and can miss the same path. These are calculated steps on ideal slabs, and no forecast of whether or where a film grows, even where the methods agree. A rule that we built on such steps called 22 of 50 published cases of selective deposition rightly (44%), where always saying “no selectivity” gets 25."], "members": [{"member": "amorphous SiO₂ with 4.1 OH per nm²", "r²SCAN+rVV10": -0.78, "rev-vdW-DF2": -0.69, "optB88-vdW": -1.0, "HSE06-D3(BJ)": -0.84, "ωB97M-V": -0.87}, {"member": "amorphous Si₃N₄ with 4.3 NH₂ and 4.3 NH per nm²", "r²SCAN+rVV10": -0.78, "rev-vdW-DF2": -0.68, "optB88-vdW": -0.99, "HSE06-D3(BJ)": -0.84, "ωB97M-V": -0.89}, {"member": "bare Cu(111)", "r²SCAN+rVV10": -0.66, "rev-vdW-DF2": -0.58, "optB88-vdW": -0.84}, {"member": "bare Ru(0001)", "r²SCAN+rVV10": -0.84, "rev-vdW-DF2": -0.68, "optB88-vdW": -0.98}, {"member": "methylated amorphous SiO₂ (a model of SiOCH), with 2.8 Si–CH₃ and 1.4 OH per nm²", "r²SCAN+rVV10": -0.66, "rev-vdW-DF2": -0.59, "optB88-vdW": -0.87, "HSE06-D3(BJ)": -0.77, "ωB97M-V": -0.76}]}, {"quantity": "the energy of the fastest reaction's top on the full layer, from the reactants, in eV", "methods_and_checks": ["Plane-wave PAW DFT on slabs in the DFT code. Learned potentials proposed the structures, r²SCAN+rVV10 converged them, and any other method is a single point on those. Energies have no zero-point terms. Each member has the fastest of its searched reactions, by transition-state theory at 250 °C and 10 Pa, so the sort can change along the series. A product can fall back until its by-product leaves, or until a further step uses it up, which is assumed to take a second. An H atom that splits off an arriving molecule on a metal is assumed not to return. The layer is one packing in a small periodic cell, on an ideal slab, and a missing molecule repeats in every cell. A real layer has a range of gaps, and boundaries and dirt, and can spread aside to make room. A co-reactant can also change it, as by hydrolysing a silane's remaining ligands. So these numbers don't say whether a real film grows. No barrier in a layer has been checked against a measurement. Forty cases on layers were searched again, from another seed and with twice the effort. In r²SCAN+rVV10, 76 bound states moved by 0.06 eV on average (5% of the binding), and three were lower by 0.2 to 0.9 eV. 126 reactions' tops moved by 0.15 eV (13% of their mean distance from the gas's level): 12 were lower by 0.2 to 1.3 eV, and 14 higher by 0.2 to 1.0. So the fastest rate at 250 °C moved over a hundredfold on 17 of 75 faces. Both searches share their potentials and their rules for sites, and can miss the same path. These are calculated steps on ideal slabs, and no forecast of whether or where a film grows, even where the methods agree. A rule that we built on such steps called 22 of 50 published cases of selective deposition rightly (44%), where always saying “no selectivity” gets 25."], "members": [{"member": "amorphous SiO₂ with 4.1 OH per nm²", "note": "O–H* + Ru(EtCp)₂ → O–Ru(EtCp)* + EtCpH. Somewhere on its path other bonds changed too, or an inhibitor was pushed up.", "r²SCAN+rVV10": 2.86, "rev-vdW-DF2": 2.8, "optB88-vdW": 2.29, "HSE06-D3(BJ)": 3.17, "ωB97M-V": 3.3}, {"member": "amorphous Si₃N₄ with 4.3 NH₂ and 4.3 NH per nm²", "note": "N–H* + Ru(EtCp)₂ → N–Ru(EtCp)* + EtCpH.", "r²SCAN+rVV10": 3.61, "rev-vdW-DF2": 3.8, "optB88-vdW": 3.38, "HSE06-D3(BJ)": 3.73, "ωB97M-V": 3.77}, {"member": "bare Cu(111)", "note": "[CH₃O₃S]* + Ru(EtCp)₂ → EtCp* + [CH₃O₃S]Ru(EtCp), where the inhibitor's group is in square brackets. Its top is a constrained structure, and no saddle. The path was still rising at its top, so the true one may be higher, unless that rise was only the springs' strain.", "rev-vdW-DF2": 3.22, "optB88-vdW": 2.77}, {"member": "bare Ru(0001)", "note": "Ru(EtCp)₂ → C₁₄H₁₇Ru* + H*, by C–H scission. Somewhere on its path inhibitors have moved across the face, with no barrier calculated for that. Somewhere on its path other bonds changed too, or an inhibitor was pushed up.", "r²SCAN+rVV10": 1.63, "rev-vdW-DF2": 1.36, "optB88-vdW": 1.09}, {"member": "methylated amorphous SiO₂ (a model of SiOCH), with 2.8 Si–CH₃ and 1.4 OH per nm²", "note": "O–H* + Ru(EtCp)₂ → O–Ru(EtCp)* + EtCpH.", "r²SCAN+rVV10": 1.78, "rev-vdW-DF2": 1.8, "optB88-vdW": 1.37, "HSE06-D3(BJ)": 1.87, "ωB97M-V": 2.02}]}, {"quantity": "the whole precursor's adsorption energy on the layer with one molecule missing, in eV", "methods_and_checks": ["Plane-wave PAW DFT on slabs in the DFT code. Learned potentials proposed the structures, r²SCAN+rVV10 converged them, and any other method is a single point on those. Energies have no zero-point terms. Each member has the fastest of its searched reactions, by transition-state theory at 250 °C and 10 Pa, so the sort can change along the series. A product can fall back until its by-product leaves, or until a further step uses it up, which is assumed to take a second. An H atom that splits off an arriving molecule on a metal is assumed not to return. The layer is one packing in a small periodic cell, on an ideal slab, and a missing molecule repeats in every cell. A real layer has a range of gaps, and boundaries and dirt, and can spread aside to make room. A co-reactant can also change it, as by hydrolysing a silane's remaining ligands. So these numbers don't say whether a real film grows. No barrier in a layer has been checked against a measurement. Forty cases on layers were searched again, from another seed and with twice the effort. In r²SCAN+rVV10, 76 bound states moved by 0.06 eV on average (5% of the binding), and three were lower by 0.2 to 0.9 eV. 126 reactions' tops moved by 0.15 eV (13% of their mean distance from the gas's level): 12 were lower by 0.2 to 1.3 eV, and 14 higher by 0.2 to 1.0. So the fastest rate at 250 °C moved over a hundredfold on 17 of 75 faces. Both searches share their potentials and their rules for sites, and can miss the same path. These are calculated steps on ideal slabs, and no forecast of whether or where a film grows, even where the methods agree. A rule that we built on such steps called 22 of 50 published cases of selective deposition rightly (44%), where always saying “no selectivity” gets 25."], "members": [{"member": "amorphous SiO₂ with 4.1 OH per nm²", "r²SCAN+rVV10": -0.87, "rev-vdW-DF2": -0.79, "optB88-vdW": -1.15, "HSE06-D3(BJ)": -0.95, "ωB97M-V": -0.97}, {"member": "amorphous Si₃N₄ with 4.3 NH₂ and 4.3 NH per nm²", "r²SCAN+rVV10": -0.89, "rev-vdW-DF2": -0.78, "optB88-vdW": -1.13, "HSE06-D3(BJ)": -0.98, "ωB97M-V": -1.03}, {"member": "bare Cu(111)", "r²SCAN+rVV10": -0.84, "rev-vdW-DF2": -0.72, "optB88-vdW": -1.01}, {"member": "bare Ru(0001)", "r²SCAN+rVV10": -0.86, "rev-vdW-DF2": -0.71, "optB88-vdW": -1.01}]}, {"quantity": "the energy of the fastest reaction's top on the layer with one molecule missing, from the reactants, in eV", "methods_and_checks": ["Plane-wave PAW DFT on slabs in the DFT code. Learned potentials proposed the structures, r²SCAN+rVV10 converged them, and any other method is a single point on those. Energies have no zero-point terms. Each member has the fastest of its searched reactions, by transition-state theory at 250 °C and 10 Pa, so the sort can change along the series. A product can fall back until its by-product leaves, or until a further step uses it up, which is assumed to take a second. An H atom that splits off an arriving molecule on a metal is assumed not to return. The layer is one packing in a small periodic cell, on an ideal slab, and a missing molecule repeats in every cell. A real layer has a range of gaps, and boundaries and dirt, and can spread aside to make room. A co-reactant can also change it, as by hydrolysing a silane's remaining ligands. So these numbers don't say whether a real film grows. No barrier in a layer has been checked against a measurement. Forty cases on layers were searched again, from another seed and with twice the effort. In r²SCAN+rVV10, 76 bound states moved by 0.06 eV on average (5% of the binding), and three were lower by 0.2 to 0.9 eV. 126 reactions' tops moved by 0.15 eV (13% of their mean distance from the gas's level): 12 were lower by 0.2 to 1.3 eV, and 14 higher by 0.2 to 1.0. So the fastest rate at 250 °C moved over a hundredfold on 17 of 75 faces. Both searches share their potentials and their rules for sites, and can miss the same path. These are calculated steps on ideal slabs, and no forecast of whether or where a film grows, even where the methods agree. A rule that we built on such steps called 22 of 50 published cases of selective deposition rightly (44%), where always saying “no selectivity” gets 25."], "members": [{"member": "amorphous SiO₂ with 4.1 OH per nm²", "note": "O–H* + Ru(EtCp)₂ → O–Ru(EtCp)* + EtCpH. Its top is a constrained structure, and no saddle.", "r²SCAN+rVV10": 2.06, "rev-vdW-DF2": 2.1, "optB88-vdW": 1.65, "HSE06-D3(BJ)": 2.19, "ωB97M-V": 2.21}, {"member": "amorphous Si₃N₄ with 4.3 NH₂ and 4.3 NH per nm²", "note": "N–H* + Ru(EtCp)₂ → N–Ru(EtCp)* + EtCpH.", "r²SCAN+rVV10": 2.52, "rev-vdW-DF2": 2.56, "optB88-vdW": 2.12, "HSE06-D3(BJ)": 2.68, "ωB97M-V": 2.81}, {"member": "bare Cu(111)", "note": "Ru(EtCp)₂ → C₁₄H₁₇Ru* + H*, by C–H scission. Somewhere on its path inhibitors have moved across the face, with no barrier calculated for that.", "r²SCAN+rVV10": 0.96, "rev-vdW-DF2": 1.19, "optB88-vdW": 0.94}, {"member": "bare Ru(0001)", "note": "Ru(EtCp)₂ → C₁₄H₁₇Ru* + H*, by C–H scission.", "r²SCAN+rVV10": 0.68, "rev-vdW-DF2": 0.94, "optB88-vdW": 0.75}]}]}